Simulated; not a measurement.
{"formula": "SrPd4P6", "space_group": "C2/c", "property": "effective masses", "method": {"name": "r²SCAN without spin–orbit coupling or phonons, as the bare bands' conductivity masses, averaged over each edge's carriers at 300 K", "program": "The DFT code and BoltzTraP2 26.3.1"}, "notes": ["A carrier's mass is the harmonic mean over directions.", "The distance to the next band is the least at one k-point, among the states within 0.1 eV of the edge.", "Coordinates of k are in the reciprocal axes of the conventional cell."], "caution": "Some of these results are doubtful; see the notes after them.", "values": {"electron_mass_mₑ": 0.26, "electron_masses_by_direction_mₑ": {"at 12° from [101]": 0.13, "along b": 0.5, "at 23° from a": 0.53}, "electron_density_of_states_mass_mₑ": 0.5, "effective_density_of_conduction_states_at_300_K_per_cm3": 8.9e+18, "conduction_bottom_at": "near k = (0.48, 0, 0.05)", "distance_to_the_next_conduction_band_eV": 0.75, "hole_mass_mₑ": 0.43, "hole_masses_by_direction_mₑ": {"along b": 0.33, "at 8° from a": 0.38, "at 8° from the normal to the ab plane": 0.8}, "hole_density_of_states_mass_mₑ": 1.5, "effective_density_of_valence_states_at_300_K_per_cm3": 4.7e+19, "valence_top_at": "near k = (0.85, 0.12, 0.09)", "distance_to_the_next_valence_band_eV": 0.12}, "structure": {"cell": {"a": 8.32, "b": 8.039, "c": 11.446, "beta": 90.55}, "sites": [["Sr", "4e", 0, 0.1268, 0.25], ["Pd", "4a", 0, 0, 0], ["Pd", "4b", 0, 0.5, 0], ["Pd", "8f", 0.2047, 0.1988, 0.7504], ["P", "8f", 0.1099, 0.475, 0.6954], ["P", "8f", 0.137, 0.2456, 0.9513], ["P", "8f", 0.2497, 0.1345, 0.5517]], "relaxed_in": "r²SCAN", "starting_structure": "a guess, made by putting other elements into another crystal's structure, and relaxing or resizing it with learned potentials"}, "ground_state": {"method": "r²SCAN", "program": "dft", "energy_above_hull_meV_per_atom": 18, "magnetic_order": "none"}, "notes_on_the_results": {"notes": ["The gap of these bands, 0.13 eV, is well under HSE06's with spin–orbit coupling, 0.34, so a light band's mass is probably too light.", "The remaining notes are on the crystal's structure and ground state.", "In r²SCAN, a gap as narrow as this crystal's is often half the real one, or less."], "on_the_method": {"known_error": "These bands' gap is far from HSE06's, which our tests don't cover, and a light band's mass can then be off by a factor of two or more."}}, "run_times": {"this_property": ["r²SCAN single point with band energies, 7 runs (22 atoms, 72 k-points): from 10 s (bands at 1 k-point) to 52 s (bands at 320 k-points) on 16 vCPUs (AMD EPYC), summing to 3.8 min.", "BoltzTraP2, band interpolation and Boltzmann transport (22 atoms, 5 bands, 788 irreducible k-points): 25 s on 4 vCPUs (AMD EPYC).", "Together these used 62 vCPU-minutes."]}}